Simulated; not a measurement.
{"material": "I4/mcm CuAl₂(101) on P2/c MgWO₄(010)", "family": "metals on semiconductors and insulators", "design": {"substrate": "MgWO4", "film": "CuAl2", "fit": 1}, "method": "One abrupt interface between two stoichiometric slabs in vacuum, at 0 K, with the film strained to the substrate. Indices are on the axes of each space group's standard setting. Each crystal was relaxed beforehand in r²SCAN+rVV10 in VASP. The learned potential PET-MAD ranked its faces and endings, and with D3 chose the arrangement, and but for magnetic metals and some other magnets set the film's thinning and inner displacements and each slab's far face, which DFT holds as they are. r²SCAN+rVV10 in our DFT code (PAW, 480 eV, dipole correction) relaxed up to 6 Å on each side of the interface, and the same atoms of each slab alone, for up to three pairs of endings. The values are those of the pair with the highest work of separation less the cost of its two cuts, which is the potential's less what the bare slabs gain in DFT. Band edges are those of the unstrained bulk crystals in HSE06, plus any spin–orbit shift from r²SCAN in VASP, lined up by the atoms' potentials in each slab's middle, and followed to the interface along any field there.", "check_against_measurements": {"summary": "The barriers were compared with published measurements on 249 pairs, whatever face was measured and with a pair's two barriers related by its measured gap, and were 0.45 eV off for electrons and 0.53 for holes (root mean square), with the largest misses on wide gaps. Their differences between two substrates under one metal beat predicting none, though for electrons only narrowly without the gaps of over 5 eV, but those between two metals on one substrate didn't: they were 0.44 eV off against 0.38, though 70% of those measured at 0.2 eV or more had the right sign. The works were compared with those of 62 pairs, mostly from liquid drops on ceramics or glass and then raised by 28% (the median by which the solid metals' calculated surface energies exceed their liquids' measured surface tensions), and were 0.76 J/m² too high on average, most of all on nitrides, SiC and diamond, and their differences were worse than predicting none (1.04 against 0.54 J/m²). The dipole is unchecked. Where two metals' barriers were calculated to differ by 0.65 eV or more, the measured difference was typically a third of that, so a ranking of metals is the calculation's, and may not hold in real contacts. The 25 electron barriers that were calculated at 0.6 eV or less, with 1.5 eV or more for holes, were 0.5 eV too low on average. About a fifth of the library was added after this comparison: most of its magnets, ordered alloys and semimetals, every crystal of over 24 atoms, and those with Pr, Nd or a noble gas. Eleven electron barriers with those metals, seven of them Cr's, were then 0.77 eV off, or 0.43 without Cr on BN, which was 2.2 eV too low. Three more were stopped unfinished.", "properties": {"electron barrier": {"bar": "missed, with an error in a change of substrate of 0.63 eV, against a bar of 0.40 and 1.31 for predicting no change", "least_change_taken_as_resolved": "0.65 eV"}, "hole barrier": {"bar": "missed, with an error in a change of substrate of 0.80 eV, against a bar of 0.40 and 1.71 for predicting no change", "least_change_taken_as_resolved": "0.8 eV"}}, "failed": {"a barrier's change between two metals on one substrate": "an error of 0.44 eV, against a bar of 0.40 and 0.38 for predicting no change", "work of separation": "an error in a change of 1.04 J/m², against a bar of 0.45 and 0.54 for predicting no change"}}, "known_limit": "Against measurements of liquid metals on crystals with a gap, this method's works of separation did worse than predicting no change. They are those of ideal, clean faces, and can be many times the measured ones, above all on diamond, SiC and nitrides.", "warnings": ["Nothing tests how far the two crystals would react in time, or whether this interface could be grown. Other faces, endings or oxygen contents can give very different values."], "caution": "Some of these results are doubtful; see the notes after them.", "substrate": {"formula": "MgWO4", "space_group": "P2/c", "lattice_lengths_A": [4.658, 5.651, 4.908], "face": "(010)", "cells_in_the_ending": 1, "outer_planes_before_relaxing": "MgO₂, W at 1.1 Å, O₂ at 1.5 Å, O₂ at 2.7 Å", "on_the_relaxed_bare_face": "each element's outermost atom lies at a depth of 0.0 Å for O, 0.5 Å for Mg and 1.1 Å for W", "hse06_gap_eV": 4.81, "r2scan_rvv10_gap_without_spin_orbit_coupling_eV": 3.78, "spin_orbit_coupling_included": true, "bare_ionisation_energy_eV": 7.97, "bare_electron_affinity_eV": 3.15}, "film": {"formula": "CuAl2", "space_group": "I4/mcm", "lattice_lengths_A": [5.99, 5.99, 4.791], "face": "(101)", "cells_in_the_ending": 1, "outer_planes_before_relaxing": "Al, Cu at 0.3 Å, Al at 0.7 Å, Al at 1.9 Å", "on_the_relaxed_bare_face": "each element's outermost atom lies at a depth of 0.0 Å for Al and 0.3 Å for Cu", "note": "The lattice lengths are the unstrained crystal's, and the bare levels the strained film's.", "bare_work_function_eV": 4.68}, "fit": "4 cells of CuAl₂(101) on 4 of MgWO₄(010), with [11-1] along [001], in 91.4 Å² and 276 atoms; the film is strained by +0.9% and −1.3% in the plane and +0.4% along its normal", "values": {"electron_barrier_eV": 0.33, "hole_barrier_eV": 4.48, "work_of_separation_J_per_m2": 0.7, "shortest_distance_across_A": 1.81, "interface_dipole_eV": 1.2}, "standard_errors": {"electron_barrier_eV": 0.2, "hole_barrier_eV": 0.2, "interface_dipole_eV": 0.2}, "definitions": {"electron_barrier_eV": "The substrate's conduction edge less the Fermi level.", "hole_barrier_eV": "The Fermi level less the substrate's valence edge.", "work_of_separation_J_per_m2": "The energy to part the interface into two relaxed slabs, with the film still strained.", "shortest_distance_across_A": "The shortest distance between an atom of the substrate and one of the film.", "interface_dipole_eV": "How far joining raises the film's levels against the substrate's, from where a common vacuum level puts them.", "standard_errors": "Rough allowances for tied endings, a field in a slab, charge in r²SCAN's bands or a semimetal's gap on the k-mesh. They aren't statistical, and leave out the method's own error."}, "search": ["the learned potential PET-MAD, with D3's dispersion, relaxed 32 placings, and has a work of separation of 0.99 J/m² for this one", "MgWO₄ ends, before relaxing and in one cell of its face, in MgO₂, W at 1.1 Å, O₂ at 1.5 Å, O₂ at 2.7 Å", "CuAl₂ ends, before relaxing and in one cell of its face, in Al, Cu at 0.3 Å, Al at 0.7 Å, Al at 1.9 Å"], "other_endings": [], "bonding": "shortest distance across 1.81 Å (Al–O, the film's atom first); contacts within 1.17 times their covalent radii and 0.7 Å of both atoms' shortest: Al–O 7.7 per nm² at 1.81–1.92 Å, Cu–O 1.1 per nm² at 2.07 Å, Cu–Mg 3.3 per nm² at 2.59–3.04 Å", "structure": {"cell_A": [[0.038, 4.908, 0.0], [-18.632, 0.0, 0.0], [0.0, 0.0, 48.0]], "symbols": "O O Mg W O O O O W Mg O O O O Mg W O O O O W Mg O O O O Mg W O O O O W Mg O O O O Mg W O O O O W Mg O O O O Mg W O O O O W Mg O O O O Mg W O O O O W Mg O O O O Mg W O O O O W Mg O O O O Mg W O O O O W Mg O O O O Mg W O O O O W Mg O O O O Mg W O O O O W Mg O O O O Mg W O O O O W Mg O O O O Mg W O O O O W Mg O O O O Mg W O O O O W Mg O O O O Mg W O O O O W Mg O O O O Mg W O O O O W Mg O O O O Mg W O O O O W Mg O O Al Cu Al Al Cu Al Al Cu Al Al Cu Al Al Cu Al Al Cu Al Al Cu Al Al Cu Al Al Cu Al Al Cu Al Al Cu Al Al Cu Al Al Cu Al Al Cu Al Al Cu Al Al Cu Al Al Cu Al Al Cu Al Al Cu Al Al Cu Al Al Cu Al Al Cu Al Al Cu Al Al Cu Al Al Cu Al Al Cu Al Al Cu Al Al Cu Al", "substrate_atoms": 192, "positions_from_the_learned_potential_A": [[-12.74, 4.58, 6.58], [-10.51, 2.8, 6.59], [-13.97, 1.23, 7.13], [-11.63, 3.69, 7.64], [-12.66, 2.19, 8.17], [-10.62, 0.27, 8.16], [-10.6, 2.74, 9.35], [-12.64, 4.63, 9.34], [-11.64, 1.23, 9.82], [-9.29, 3.68, 10.61], [-10.45, 0.48, 10.92], [-12.83, 1.98, 10.92], [-12.81, 4.43, 12.28], [-10.42, 2.94, 12.28], [-13.96, 1.23, 12.55], [-11.62, 3.68, 13.39], [-12.64, 2.14, 13.81], [-10.63, 0.32, 13.81], [-10.61, 2.77, 15.02], [-12.62, 4.59, 15.02], [-11.64, 1.23, 15.45], [-9.29, 3.68, 16.28], [-10.44, 0.48, 16.56], [-12.83, 1.97, 16.56], [-12.81, 4.43, 17.93], [-10.42, 2.94, 17.93], [-13.96, 1.23, 18.21], [-11.62, 3.68, 19.04], [-12.64, 2.14, 19.46], [-10.63, 0.32, 19.46], [-10.61, 2.77, 20.68], [-12.62, 4.59, 20.68], [-11.64, 1.23, 21.1], [-9.29, 3.68, 21.93], [-10.44, 0.48, 22.21], [-12.83, 1.97, 22.21], [-12.82, 4.35, 23.58], [-10.45, 2.83, 23.58], [-14.0, 1.16, 23.78], [-11.72, 3.47, 24.66], [-12.67, 1.89, 25.13], [-10.51, 4.89, 25.22], [-10.65, 2.43, 26.31], [-12.66, 4.3, 26.28], [-11.62, 0.92, 26.7], [-9.3, 3.64, 26.9], [-10.53, 4.82, 27.97], [-12.78, 1.56, 28.01], [-8.08, 4.58, 6.58], [-5.85, 2.8, 6.59], [-9.31, 1.23, 7.13], [-6.97, 3.69, 7.64], [-8.0, 2.19, 8.17], [-5.96, 0.27, 8.16], [-5.94, 2.74, 9.35], [-7.98, 4.63, 9.34], [-6.98, 1.23, 9.82], [-4.63, 3.68, 10.61], [-5.79, 0.48, 10.92], [-8.17, 1.98, 10.92], [-8.16, 4.43, 12.28], [-5.76, 2.94, 12.28], [-9.31, 1.23, 12.55], [-6.96, 3.68, 13.39], [-7.98, 2.14, 13.81], [-5.97, 0.32, 13.81], [-5.95, 2.77, 15.02], [-7.97, 4.59, 15.02], [-6.98, 1.23, 15.45], [-4.63, 3.68, 16.28], [-5.78, 0.48, 16.56], [-8.17, 1.97, 16.56], [-8.16, 4.43, 17.93], [-5.76, 2.94, 17.93], [-9.31, 1.23, 18.21], [-6.96, 3.68, 19.04], [-7.98, 2.14, 19.46], [-5.97, 0.32, 19.46], [-5.95, 2.77, 20.68], [-7.97, 4.59, 20.68], [-6.98, 1.23, 21.1], [-4.63, 3.68, 21.93], [-5.78, 0.48, 22.21], [-8.17, 1.97, 22.21], [-8.11, 4.49, 23.57], [-5.73, 2.99, 23.61], [-9.3, 1.21, 23.81], [-6.87, 3.86, 24.67], [-8.05, 2.37, 25.17], [-5.94, 0.51, 25.12], [-5.94, 3.0, 26.37], [-7.93, 4.81, 26.28], [-7.04, 1.47, 26.69], [-4.66, 3.96, 27.57], [-5.92, 0.7, 28.01], [-8.18, 2.26, 27.88], [-3.42, 4.58, 6.58], [-1.19, 2.8, 6.59], [-4.66, 1.23, 7.13], [-2.31, 3.69, 7.64], [-3.35, 2.19, 8.17], [-1.3, 0.27, 8.16], [-1.29, 2.74, 9.35], [-3.32, 4.63, 9.34], [-2.32, 1.23, 9.82], [0.03, 3.68, 10.61], [-1.13, 0.48, 10.92], [-3.51, 1.98, 10.92], [-3.5, 4.43, 12.28], [-1.1, 2.94, 12.28], [-4.65, 1.23, 12.55], [-2.3, 3.68, 13.39], [-3.33, 2.14, 13.81], [-1.31, 0.32, 13.81], [-1.29, 2.77, 15.02], [-3.31, 4.59, 15.02], [-2.32, 1.23, 15.45], [0.03, 3.68, 16.28], [-1.12, 0.48, 16.56], [-3.52, 1.97, 16.56], [-3.5, 4.43, 17.93], [-1.1, 2.94, 17.93], [-4.65, 1.23, 18.21], [-2.3, 3.68, 19.04], [-3.33, 2.14, 19.46], [-1.31, 0.32, 19.46], [-1.29, 2.77, 20.68], [-3.31, 4.59, 20.68], [-2.32, 1.23, 21.1], [0.03, 3.68, 21.93], [-1.12, 0.48, 22.21], [-3.52, 1.97, 22.21], [-3.47, 4.49, 23.6], [-1.11, 2.98, 23.63], [-4.61, 1.29, 23.79], [-2.27, 3.79, 24.71], [-3.37, 2.28, 25.18], [-1.32, 0.43, 25.17], [-1.28, 2.89, 26.36], [-3.37, 4.77, 26.33], [-2.38, 1.39, 26.71], [-18.57, 3.73, 27.57], [-1.29, 0.47, 27.97], [-3.39, 2.31, 28.03], [-17.4, 4.58, 6.58], [-15.16, 2.8, 6.59], [0.0, 1.23, 7.13], [-16.28, 3.69, 7.64], [-17.32, 2.19, 8.17], [-15.28, 0.27, 8.16], [-15.26, 2.74, 9.35], [-17.29, 4.63, 9.34], [-16.29, 1.23, 9.82], [-13.95, 3.68, 10.61], [-15.11, 0.48, 10.92], [-17.49, 1.98, 10.92], [-17.47, 4.43, 12.28], [-15.08, 2.94, 12.28], [0.01, 1.23, 12.55], [-16.27, 3.68, 13.39], [-17.3, 2.14, 13.81], [-15.29, 0.32, 13.81], [-15.27, 2.77, 15.02], [-17.28, 4.59, 15.02], [-16.29, 1.23, 15.45], [-13.95, 3.68, 16.28], [-15.1, 0.48, 16.56], [-17.49, 1.97, 16.56], [-17.47, 4.43, 17.93], [-15.08, 2.94, 17.93], [0.01, 1.23, 18.21], [-16.27, 3.68, 19.04], [-17.3, 2.14, 19.46], [-15.29, 0.32, 19.46], [-15.27, 2.77, 20.68], [-17.28, 4.59, 20.68], [-16.29, 1.23, 21.1], [-13.95, 3.68, 21.93], [-15.1, 0.48, 22.21], [-17.49, 1.97, 22.21], [-17.46, 4.42, 23.58], [-15.09, 2.9, 23.63], [0.0, 1.24, 23.8], [-16.31, 3.66, 24.69], [-17.33, 2.11, 25.16], [-15.28, 0.27, 25.15], [-15.25, 2.69, 26.38], [-17.32, 4.55, 26.3], [-16.3, 1.18, 26.69], [-13.85, 3.41, 27.57], [-15.28, 0.24, 27.95], [-17.43, 1.95, 27.97], [-9.34, 0.9, 41.42], [-9.56, 3.38, 41.22], [-11.74, 4.6, 40.82], [-11.11, 2.09, 39.65], [-8.61, 2.09, 39.28], [-9.2, 4.53, 38.96], [-11.63, 4.52, 37.76], [-12.32, 2.08, 37.41], [-9.83, 2.13, 37.07], [-9.23, 4.48, 35.9], [-11.42, 0.87, 35.55], [-12.07, 3.33, 35.23], [-9.83, 2.14, 34.0], [-10.46, 4.6, 33.68], [-12.66, 1.0, 33.41], [-12.13, 3.34, 32.27], [-9.66, 3.37, 31.75], [-10.49, 1.08, 31.48], [-12.82, 1.23, 29.87], [-8.54, 2.21, 29.89], [-10.91, 4.12, 29.64], [-13.98, 2.13, 41.42], [-14.2, 4.61, 41.22], [-16.42, 0.92, 40.82], [-15.76, 3.32, 39.65], [-13.26, 3.31, 39.28], [-13.88, 0.85, 38.96], [-16.31, 0.84, 37.76], [-16.97, 3.31, 37.41], [-14.47, 3.36, 37.07], [-13.92, 0.8, 35.9], [-16.06, 2.1, 35.55], [-16.72, 4.55, 35.23], [-14.49, 3.39, 34.01], [-15.14, 0.97, 33.7], [-17.32, 2.16, 33.37], [-16.68, 4.54, 32.38], [-14.21, 4.74, 31.88], [-15.01, 2.28, 31.34], [-17.41, 1.91, 29.85], [-13.25, 3.64, 30.1], [-15.48, 4.76, 29.72], [-0.0, 3.36, 41.42], [-0.26, 0.93, 41.22], [-2.44, 2.14, 40.82], [-1.78, 4.55, 39.65], [-17.91, 4.54, 39.28], [-18.53, 2.08, 38.96], [-2.33, 2.07, 37.76], [-2.99, 4.54, 37.41], [-0.49, 4.58, 37.07], [-18.57, 2.03, 35.9], [-2.08, 3.32, 35.55], [-2.77, 0.87, 35.23], [-0.5, 4.5, 34.0], [-1.15, 2.07, 33.68], [-3.35, 3.26, 33.32], [-2.69, 0.76, 32.34], [-0.2, 0.8, 31.82], [-0.96, 3.14, 31.39], [-3.31, 2.63, 29.88], [-17.8, 4.29, 30.19], [-1.5, 0.34, 29.75], [-4.65, 4.58, 41.42], [-4.91, 2.16, 41.22], [-7.09, 3.37, 40.82], [-6.46, 0.87, 39.65], [-3.96, 0.86, 39.28], [-4.55, 3.3, 38.96], [-6.98, 3.3, 37.76], [-7.67, 0.86, 37.41], [-5.18, 0.9, 37.07], [-4.58, 3.26, 35.9], [-6.73, 4.55, 35.55], [-7.42, 2.1, 35.23], [-5.17, 0.73, 33.98], [-5.82, 3.18, 33.68], [-7.97, 4.57, 33.35], [-7.47, 2.05, 32.15], [-4.86, 1.83, 31.73], [-5.64, 4.15, 31.48], [-8.11, 4.7, 30.57], [-3.82, 0.11, 30.27], [-6.12, 1.14, 29.76]], "relaxed_positions_A": [[-12.74, 4.58, 6.58], [-10.51, 2.8, 6.59], [-13.97, 1.23, 7.13], [-11.63, 3.69, 7.64], [-12.66, 2.19, 8.17], [-10.62, 0.27, 8.16], [-10.6, 2.74, 9.35], [-12.64, 4.63, 9.34], [-11.64, 1.23, 9.82], [-9.29, 3.68, 10.61], [-10.45, 0.48, 10.92], [-12.83, 1.98, 10.92], [-12.81, 4.43, 12.28], [-10.42, 2.94, 12.28], [-13.96, 1.23, 12.55], [-11.62, 3.68, 13.39], [-12.64, 2.14, 13.81], [-10.63, 0.32, 13.81], [-10.61, 2.77, 15.02], [-12.62, 4.59, 15.02], [-11.64, 1.23, 15.45], [-9.29, 3.68, 16.28], [-10.44, 0.48, 16.56], [-12.83, 1.97, 16.56], [-12.81, 4.43, 17.93], [-10.42, 2.94, 17.93], [-13.96, 1.23, 18.21], [-11.62, 3.68, 19.04], [-12.64, 2.14, 19.46], [-10.63, 0.32, 19.46], [-10.61, 2.77, 20.68], [-12.62, 4.59, 20.68], [-11.64, 1.23, 21.1], [-9.29, 3.68, 21.93], [-10.44, 0.48, 22.21], [-12.83, 1.97, 22.21], [-12.82, 4.35, 23.58], [-10.44, 2.84, 23.56], [-14.0, 1.17, 23.84], [-11.7, 3.49, 24.67], [-12.65, 1.92, 25.14], [-10.51, 4.91, 25.21], [-10.64, 2.47, 26.33], [-12.67, 4.34, 26.29], [-11.62, 0.94, 26.73], [-9.29, 3.64, 27.0], [-10.55, 4.85, 28.0], [-12.74, 1.57, 28.09], [-8.08, 4.58, 6.58], [-5.85, 2.8, 6.59], [-9.31, 1.23, 7.13], [-6.97, 3.69, 7.64], [-8.0, 2.19, 8.17], [-5.96, 0.27, 8.16], [-5.94, 2.74, 9.35], [-7.98, 4.63, 9.34], [-6.98, 1.23, 9.82], [-4.63, 3.68, 10.61], [-5.79, 0.48, 10.92], [-8.17, 1.98, 10.92], [-8.16, 4.43, 12.28], [-5.76, 2.94, 12.28], [-9.31, 1.23, 12.55], [-6.96, 3.68, 13.39], [-7.98, 2.14, 13.81], [-5.97, 0.32, 13.81], [-5.95, 2.77, 15.02], [-7.97, 4.59, 15.02], [-6.98, 1.23, 15.45], [-4.63, 3.68, 16.28], [-5.78, 0.48, 16.56], [-8.17, 1.97, 16.56], [-8.16, 4.43, 17.93], [-5.76, 2.94, 17.93], [-9.31, 1.23, 18.21], [-6.96, 3.68, 19.04], [-7.98, 2.14, 19.46], [-5.97, 0.32, 19.46], [-5.95, 2.77, 20.68], [-7.97, 4.59, 20.68], [-6.98, 1.23, 21.1], [-4.63, 3.68, 21.93], [-5.78, 0.48, 22.21], [-8.17, 1.97, 22.21], [-8.13, 4.49, 23.55], [-5.73, 2.99, 23.59], [-9.31, 1.21, 23.88], [-6.89, 3.83, 24.66], [-8.04, 2.35, 25.15], [-5.95, 0.48, 25.11], [-5.93, 2.97, 26.37], [-7.94, 4.78, 26.28], [-7.02, 1.44, 26.7], [-4.66, 3.96, 27.59], [-5.93, 0.71, 28.05], [-8.19, 2.19, 27.88], [-3.42, 4.58, 6.58], [-1.19, 2.8, 6.59], [-4.66, 1.23, 7.13], [-2.31, 3.69, 7.64], [-3.35, 2.19, 8.17], [-1.3, 0.27, 8.16], [-1.29, 2.74, 9.35], [-3.32, 4.63, 9.34], [-2.32, 1.23, 9.82], [0.03, 3.68, 10.61], [-1.13, 0.48, 10.92], [-3.51, 1.98, 10.92], [-3.5, 4.43, 12.28], [-1.1, 2.94, 12.28], [-4.65, 1.23, 12.55], [-2.3, 3.68, 13.39], [-3.33, 2.14, 13.81], [-1.31, 0.32, 13.81], [-1.29, 2.77, 15.02], [-3.31, 4.59, 15.02], [-2.32, 1.23, 15.45], [0.03, 3.68, 16.28], [-1.12, 0.48, 16.56], [-3.52, 1.97, 16.56], [-3.5, 4.43, 17.93], [-1.1, 2.94, 17.93], [-4.65, 1.23, 18.21], [-2.3, 3.68, 19.04], [-3.33, 2.14, 19.46], [-1.31, 0.32, 19.46], [-1.29, 2.77, 20.68], [-3.31, 4.59, 20.68], [-2.32, 1.23, 21.1], [0.03, 3.68, 21.93], [-1.12, 0.48, 22.21], [-3.52, 1.97, 22.21], [-3.47, 4.49, 23.57], [-1.11, 2.98, 23.61], [-4.6, 1.29, 23.85], [-2.28, 3.79, 24.71], [-3.35, 2.29, 25.17], [-1.33, 0.42, 25.17], [-1.28, 2.88, 26.38], [-3.38, 4.78, 26.34], [-2.38, 1.39, 26.75], [-18.57, 3.74, 27.6], [-1.31, 0.48, 28.02], [-3.39, 2.3, 28.08], [-17.4, 4.58, 6.58], [-15.16, 2.8, 6.59], [0.0, 1.23, 7.13], [-16.28, 3.69, 7.64], [-17.32, 2.19, 8.17], [-15.28, 0.27, 8.16], [-15.26, 2.74, 9.35], [-17.29, 4.63, 9.34], [-16.29, 1.23, 9.82], [-13.95, 3.68, 10.61], [-15.11, 0.48, 10.92], [-17.49, 1.98, 10.92], [-17.47, 4.43, 12.28], [-15.08, 2.94, 12.28], [0.01, 1.23, 12.55], [-16.27, 3.68, 13.39], [-17.3, 2.14, 13.81], [-15.29, 0.32, 13.81], [-15.27, 2.77, 15.02], [-17.28, 4.59, 15.02], [-16.29, 1.23, 15.45], [-13.95, 3.68, 16.28], [-15.1, 0.48, 16.56], [-17.49, 1.97, 16.56], [-17.47, 4.43, 17.93], [-15.08, 2.94, 17.93], [0.01, 1.23, 18.21], [-16.27, 3.68, 19.04], [-17.3, 2.14, 19.46], [-15.29, 0.32, 19.46], [-15.27, 2.77, 20.68], [-17.28, 4.59, 20.68], [-16.29, 1.23, 21.1], [-13.95, 3.68, 21.93], [-15.1, 0.48, 22.21], [-17.49, 1.97, 22.21], [-17.46, 4.43, 23.58], [-15.1, 2.91, 23.61], [-0.0, 1.25, 23.85], [-16.3, 3.67, 24.7], [-17.33, 2.14, 25.16], [-15.29, 0.28, 25.15], [-15.25, 2.71, 26.37], [-17.33, 4.58, 26.31], [-16.31, 1.2, 26.73], [-13.84, 3.4, 27.6], [-15.29, 0.34, 27.99], [-17.43, 1.95, 28.01], [-9.33, 0.86, 41.45], [-9.55, 3.34, 41.26], [-11.74, 4.55, 40.86], [-11.11, 2.04, 39.69], [-8.61, 2.04, 39.32], [-9.19, 4.48, 38.99], [-11.62, 4.48, 37.79], [-12.32, 2.03, 37.45], [-9.82, 2.08, 37.11], [-9.23, 4.44, 35.94], [-11.41, 0.82, 35.59], [-12.06, 3.28, 35.26], [-9.82, 2.1, 34.06], [-10.47, 4.55, 33.7], [-12.65, 0.95, 33.42], [-12.15, 3.28, 32.25], [-9.68, 3.33, 31.78], [-10.45, 1.03, 31.56], [-12.82, 1.24, 29.96], [-8.54, 2.14, 29.92], [-10.93, 4.16, 29.69], [-13.98, 2.08, 41.45], [-14.2, 4.56, 41.26], [-16.42, 0.87, 40.86], [-15.76, 3.27, 39.69], [-13.26, 3.27, 39.32], [-13.88, 0.8, 38.99], [-16.31, 0.79, 37.79], [-16.97, 3.26, 37.45], [-14.47, 3.31, 37.11], [-13.92, 0.76, 35.94], [-16.06, 2.05, 35.59], [-16.71, 4.51, 35.26], [-14.49, 3.36, 34.06], [-15.14, 0.95, 33.74], [-17.3, 2.13, 33.39], [-16.68, 4.5, 32.38], [-14.22, 4.71, 31.92], [-15.01, 2.27, 31.39], [-17.4, 1.91, 29.93], [-13.28, 3.64, 30.11], [-15.47, 4.73, 29.76], [0.0, 3.31, 41.45], [-0.26, 0.88, 41.26], [-2.44, 2.09, 40.86], [-1.78, 4.5, 39.69], [-17.91, 4.49, 39.32], [-18.53, 2.03, 38.99], [-2.33, 2.02, 37.79], [-2.99, 4.49, 37.45], [-0.49, 4.54, 37.11], [-18.56, 1.98, 35.94], [-2.08, 3.27, 35.59], [-2.77, 0.83, 35.26], [-0.48, 4.48, 34.05], [-1.14, 2.06, 33.71], [-3.36, 3.26, 33.34], [-2.71, 0.76, 32.37], [-0.21, 0.78, 31.86], [-0.95, 3.11, 31.43], [-3.3, 2.65, 29.95], [-17.81, 4.3, 30.21], [-1.5, 0.32, 29.81], [-4.65, 4.54, 41.45], [-4.9, 2.11, 41.26], [-7.09, 3.32, 40.86], [-6.46, 0.82, 39.69], [-3.96, 0.81, 39.32], [-4.55, 3.26, 38.99], [-6.98, 3.25, 37.79], [-7.67, 0.81, 37.45], [-5.18, 0.86, 37.11], [-4.58, 3.21, 35.94], [-6.73, 4.5, 35.59], [-7.42, 2.05, 35.26], [-5.17, 0.74, 34.05], [-5.82, 3.17, 33.73], [-7.99, 4.53, 33.38], [-7.48, 2.02, 32.19], [-4.89, 1.84, 31.79], [-5.65, 4.17, 31.56], [-8.11, 4.62, 30.57], [-3.84, 0.12, 30.3], [-6.13, 1.14, 29.82]], "largest_force_eV_per_A": 0.035}, "notes_on_the_results": {"warnings": ["The Fermi level has reached r²SCAN's own conduction band, whose carriers hold it back, so the barriers are less sure. The edges are read just behind the relaxed atoms.", "The crystals have begun to react or mix, and the values include that. These atoms have lost at least half of their shortest bonds to their own crystal, and are bonded to the other: 1 O of MgWO₄ (from Mg to Al)."]}, "run_times": ["structure search with the learned potential PET-MAD and D3 (276 atoms): 615 s on 16 vCPUs (AMD EPYC).", "r²SCAN+rVV10 potentials and edges of a bulk crystal in our DFT code (12 atoms): 5 s on 16 vCPUs (AMD EPYC).", "HSE06 band edges of a bulk crystal in our DFT code (12 atoms): 13 s on 16 vCPUs (AMD EPYC).", "r²SCAN+rVV10 relaxation of a slab in our DFT code, 3 runs (84 to 276 atoms): 144 to 2,409 s each on 16 vCPUs (Intel Xeon).", "r²SCAN+rVV10 single point of a slab in our DFT code (276 atoms): 501 s on 60 vCPUs (Intel Xeon).", "r²SCAN+rVV10 single point of a slab in our DFT code, 2 runs (84 to 192 atoms): 98 to 300 s each on 16 vCPUs (Intel Xeon)."]}